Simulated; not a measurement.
{"series": "Selective deposition: MoCl₅ [molybdenum pentachloride] on a layer of each inhibitor on amorphous HfO₂ with 6.7 OH per nm²", "what_changes": "the inhibitor", "about": "These values are gathered from the members' own records, and the series may have further members that aren't given here. A pair of members is compared in the methods that have both. The methods disagree on it if two put it in opposite orders, each by more than any stated margin, and it's otherwise too close to tell if one is within that margin. Signs are counted likewise. A percentage is null where the mean size is within the margin. Agreement between methods doesn't show that they're right.", "quantities": [{"quantity": "the whole precursor's adsorption energy on the full layer, in eV", "methods_and_checks": ["Plane-wave PAW DFT on slabs in the DFT code. Learned potentials proposed the structures, r²SCAN+rVV10 converged them, and any other method is a single point on those. Energies have no zero-point terms. Each member has the fastest of its searched reactions, by transition-state theory at 250 °C and 10 Pa, so the sort can change along the series. A product can fall back until its by-product leaves, or until a further step uses it up, which is assumed to take a second. An H atom that splits off an arriving molecule on a metal is assumed not to return. The layer is one packing in a small periodic cell, on an ideal slab, and a missing molecule repeats in every cell. A real layer has a range of gaps, and boundaries and dirt, and can spread aside to make room. A co-reactant can also change it, as by hydrolysing a silane's remaining ligands. So these numbers don't say whether a real film grows. No barrier in a layer has been checked against a measurement. Forty cases on layers were searched again, from another seed and with twice the effort. In r²SCAN+rVV10, 76 bound states moved by 0.06 eV on average (5% of the binding), and three were lower by 0.2 to 0.9 eV. 126 reactions' tops moved by 0.15 eV (13% of their mean distance from the gas's level): 12 were lower by 0.2 to 1.3 eV, and 14 higher by 0.2 to 1.0. So the fastest rate at 250 °C moved over a hundredfold on 17 of 75 faces. Both searches share their potentials and their rules for sites, and can miss the same path. These are calculated steps on ideal slabs, and no forecast of whether or where a film grows, even where the methods agree. A rule that we built on such steps called 22 of 50 published cases of selective deposition rightly (44%), where always saying “no selectivity” gets 25."], "members": [{"member": "BuSH [butanethiol]", "r²SCAN+rVV10": -1.63, "rev-vdW-DF2": -1.4, "optB88-vdW": -1.67, "HSE06-D3(BJ)": -1.73}, {"member": "EtOH [ethanol]", "r²SCAN+rVV10": -0.69, "rev-vdW-DF2": -0.62, "optB88-vdW": -0.91, "HSE06-D3(BJ)": -0.77}, {"member": "Hacac [acetylacetone (enol)]", "note": "It's held by a transfer of charge, with no bond, and so this depends on its coverage.", "r²SCAN+rVV10": -0.96, "rev-vdW-DF2": -0.84, "optB88-vdW": -1.11, "HSE06-D3(BJ)": -0.88}, {"member": "Si(nPr)(OMe)₃ [trimethoxy(propyl)silane]", "r²SCAN+rVV10": -0.65, "rev-vdW-DF2": -0.59, "optB88-vdW": -0.83, "HSE06-D3(BJ)": -0.58}, {"member": "SiMe₂(NMe₂)₂ [bis(dimethylamino)dimethylsilane]", "r²SCAN+rVV10": -0.79, "rev-vdW-DF2": -0.58, "optB88-vdW": -0.91, "HSE06-D3(BJ)": -0.89}, {"member": "hexyne [3-hexyne]", "note": "It's held by a transfer of charge, with no bond, and so this depends on its coverage.", "r²SCAN+rVV10": -1.17, "rev-vdW-DF2": -0.69, "optB88-vdW": -1.01, "HSE06-D3(BJ)": -1.41}]}, {"quantity": "the energy of the fastest reaction's top on the full layer, from the reactants, in eV", "methods_and_checks": ["Plane-wave PAW DFT on slabs in the DFT code. Learned potentials proposed the structures, r²SCAN+rVV10 converged them, and any other method is a single point on those. Energies have no zero-point terms. Each member has the fastest of its searched reactions, by transition-state theory at 250 °C and 10 Pa, so the sort can change along the series. A product can fall back until its by-product leaves, or until a further step uses it up, which is assumed to take a second. An H atom that splits off an arriving molecule on a metal is assumed not to return. The layer is one packing in a small periodic cell, on an ideal slab, and a missing molecule repeats in every cell. A real layer has a range of gaps, and boundaries and dirt, and can spread aside to make room. A co-reactant can also change it, as by hydrolysing a silane's remaining ligands. So these numbers don't say whether a real film grows. No barrier in a layer has been checked against a measurement. Forty cases on layers were searched again, from another seed and with twice the effort. In r²SCAN+rVV10, 76 bound states moved by 0.06 eV on average (5% of the binding), and three were lower by 0.2 to 0.9 eV. 126 reactions' tops moved by 0.15 eV (13% of their mean distance from the gas's level): 12 were lower by 0.2 to 1.3 eV, and 14 higher by 0.2 to 1.0. So the fastest rate at 250 °C moved over a hundredfold on 17 of 75 faces. Both searches share their potentials and their rules for sites, and can miss the same path. These are calculated steps on ideal slabs, and no forecast of whether or where a film grows, even where the methods agree. A rule that we built on such steps called 22 of 50 published cases of selective deposition rightly (44%), where always saying “no selectivity” gets 25."], "members": [{"member": "BuSH [butanethiol]", "note": "[C₄H₉S]* + MoCl₅ → Cl* + [C₄H₉S]MoCl₄, where the inhibitor's group is in square brackets. Somewhere on its path other bonds changed too, or an inhibitor was pushed up.", "r²SCAN+rVV10": -1.2, "rev-vdW-DF2": -1.0, "optB88-vdW": -1.24, "HSE06-D3(BJ)": -1.31}, {"member": "Hacac [acetylacetone (enol)]", "note": "O–H* + MoCl₅ → O–MoCl₄* + HCl. Its top is a constrained structure, and no saddle. Its product has a MoOCl₄ with no bond to the face or the layer. Whether that would stay wasn't calculated. Somewhere on its path other bonds changed too, or an inhibitor was pushed up.", "r²SCAN+rVV10": 0.14, "rev-vdW-DF2": 0.35, "optB88-vdW": 0.05, "HSE06-D3(BJ)": 0.08}, {"member": "Si(nPr)(OMe)₃ [trimethoxy(propyl)silane]", "note": "MoCl₅ → MoCl₄* + Cl*. Its top is a constrained structure, and no saddle. Its product has a MoOCl₄ with no bond to the face or the layer. Whether that would stay wasn't calculated. Somewhere on its path other bonds changed too, or an inhibitor was pushed up.", "r²SCAN+rVV10": 0.66, "rev-vdW-DF2": 1.09, "optB88-vdW": 0.87, "HSE06-D3(BJ)": 0.42}, {"member": "SiMe₂(NMe₂)₂ [bis(dimethylamino)dimethylsilane]", "note": "MoCl₅ → MoCl₄* + Cl*. Somewhere on its path other bonds changed too, or an inhibitor was pushed up.", "r²SCAN+rVV10": -0.48, "rev-vdW-DF2": -0.12, "optB88-vdW": -0.48, "HSE06-D3(BJ)": -0.57}, {"member": "hexyne [3-hexyne]", "note": "O–H* + MoCl₅ → O–MoCl₄* + HCl. Somewhere on its path other bonds changed too, or an inhibitor was pushed up.", "r²SCAN+rVV10": -0.25, "rev-vdW-DF2": 0.32, "optB88-vdW": -0.05, "HSE06-D3(BJ)": -0.39}]}, {"quantity": "the whole precursor's adsorption energy on the layer with one molecule missing, in eV", "methods_and_checks": ["Plane-wave PAW DFT on slabs in the DFT code. Learned potentials proposed the structures, r²SCAN+rVV10 converged them, and any other method is a single point on those. Energies have no zero-point terms. Each member has the fastest of its searched reactions, by transition-state theory at 250 °C and 10 Pa, so the sort can change along the series. A product can fall back until its by-product leaves, or until a further step uses it up, which is assumed to take a second. An H atom that splits off an arriving molecule on a metal is assumed not to return. The layer is one packing in a small periodic cell, on an ideal slab, and a missing molecule repeats in every cell. A real layer has a range of gaps, and boundaries and dirt, and can spread aside to make room. A co-reactant can also change it, as by hydrolysing a silane's remaining ligands. So these numbers don't say whether a real film grows. No barrier in a layer has been checked against a measurement. Forty cases on layers were searched again, from another seed and with twice the effort. In r²SCAN+rVV10, 76 bound states moved by 0.06 eV on average (5% of the binding), and three were lower by 0.2 to 0.9 eV. 126 reactions' tops moved by 0.15 eV (13% of their mean distance from the gas's level): 12 were lower by 0.2 to 1.3 eV, and 14 higher by 0.2 to 1.0. So the fastest rate at 250 °C moved over a hundredfold on 17 of 75 faces. Both searches share their potentials and their rules for sites, and can miss the same path. These are calculated steps on ideal slabs, and no forecast of whether or where a film grows, even where the methods agree. A rule that we built on such steps called 22 of 50 published cases of selective deposition rightly (44%), where always saying “no selectivity” gets 25."], "members": [{"member": "BuSH [butanethiol]", "r²SCAN+rVV10": -1.68, "rev-vdW-DF2": -1.5, "optB88-vdW": -1.74, "HSE06-D3(BJ)": -1.84}, {"member": "EtOH [ethanol]", "r²SCAN+rVV10": -0.7, "rev-vdW-DF2": -0.62, "optB88-vdW": -0.91, "HSE06-D3(BJ)": -0.77}, {"member": "Hacac [acetylacetone (enol)]", "r²SCAN+rVV10": -0.82, "rev-vdW-DF2": -0.71, "optB88-vdW": -0.97, "HSE06-D3(BJ)": -0.75}, {"member": "SiMe₂(NMe₂)₂ [bis(dimethylamino)dimethylsilane]", "r²SCAN+rVV10": -0.95, "rev-vdW-DF2": -0.74, "optB88-vdW": -1.05, "HSE06-D3(BJ)": -1.11}, {"member": "hexyne [3-hexyne]", "r²SCAN+rVV10": -1.77, "rev-vdW-DF2": -1.12, "optB88-vdW": -1.49, "HSE06-D3(BJ)": -2.17}]}, {"quantity": "the energy of the fastest reaction's top on the layer with one molecule missing, from the reactants, in eV", "methods_and_checks": ["Plane-wave PAW DFT on slabs in the DFT code. Learned potentials proposed the structures, r²SCAN+rVV10 converged them, and any other method is a single point on those. Energies have no zero-point terms. Each member has the fastest of its searched reactions, by transition-state theory at 250 °C and 10 Pa, so the sort can change along the series. A product can fall back until its by-product leaves, or until a further step uses it up, which is assumed to take a second. An H atom that splits off an arriving molecule on a metal is assumed not to return. The layer is one packing in a small periodic cell, on an ideal slab, and a missing molecule repeats in every cell. A real layer has a range of gaps, and boundaries and dirt, and can spread aside to make room. A co-reactant can also change it, as by hydrolysing a silane's remaining ligands. So these numbers don't say whether a real film grows. No barrier in a layer has been checked against a measurement. Forty cases on layers were searched again, from another seed and with twice the effort. In r²SCAN+rVV10, 76 bound states moved by 0.06 eV on average (5% of the binding), and three were lower by 0.2 to 0.9 eV. 126 reactions' tops moved by 0.15 eV (13% of their mean distance from the gas's level): 12 were lower by 0.2 to 1.3 eV, and 14 higher by 0.2 to 1.0. So the fastest rate at 250 °C moved over a hundredfold on 17 of 75 faces. Both searches share their potentials and their rules for sites, and can miss the same path. These are calculated steps on ideal slabs, and no forecast of whether or where a film grows, even where the methods agree. A rule that we built on such steps called 22 of 50 published cases of selective deposition rightly (44%), where always saying “no selectivity” gets 25."], "members": [{"member": "BuSH [butanethiol]", "note": "O–H* + MoCl₅ → O–MoCl₄* + HCl. Somewhere on its path other bonds changed too, or an inhibitor was pushed up.", "r²SCAN+rVV10": -1.2, "rev-vdW-DF2": -1.05, "optB88-vdW": -1.29, "HSE06-D3(BJ)": -1.42}, {"member": "EtOH [ethanol]", "note": "O–H* + MoCl₅ → O–MoCl₄* + HCl. Its top is a constrained structure, and no saddle. Somewhere on its path other bonds changed too, or an inhibitor was pushed up.", "r²SCAN+rVV10": -0.36, "rev-vdW-DF2": -0.12, "optB88-vdW": -0.45, "HSE06-D3(BJ)": -0.59}, {"member": "Hacac [acetylacetone (enol)]", "note": "O–H* + MoCl₅ → O–MoCl₄* + HCl. Somewhere on its path inhibitors have moved across the face, with no barrier calculated for that. Somewhere on its path other bonds changed too, or an inhibitor was pushed up.", "r²SCAN+rVV10": -0.24, "rev-vdW-DF2": 0.07, "optB88-vdW": -0.29, "HSE06-D3(BJ)": -0.53}, {"member": "Si(nPr)(OMe)₃ [trimethoxy(propyl)silane]", "note": "O–H* + MoCl₅ → O–MoCl₄* + HCl. Its top is a constrained structure, and no saddle. Somewhere on its path other bonds changed too, or an inhibitor was pushed up.", "r²SCAN+rVV10": -1.4, "rev-vdW-DF2": -1.16, "optB88-vdW": -1.47, "HSE06-D3(BJ)": -1.65}, {"member": "SiMe₂(NMe₂)₂ [bis(dimethylamino)dimethylsilane]", "note": "O–H* + MoCl₅ → O–MoCl₄* + HCl. Somewhere on its path other bonds changed too, or an inhibitor was pushed up.", "r²SCAN+rVV10": -1.47, "rev-vdW-DF2": -1.18, "optB88-vdW": -1.43, "HSE06-D3(BJ)": -1.82}, {"member": "hexyne [3-hexyne]", "note": "O–H* + MoCl₅ → O–MoCl₄* + HCl. Its top is a constrained structure, and no saddle. The path was still rising at its top, so the true one may be higher, unless that rise was only the springs' strain. Somewhere on its path other bonds changed too, or an inhibitor was pushed up.", "r²SCAN+rVV10": -1.41, "rev-vdW-DF2": -1.2, "optB88-vdW": -1.5, "HSE06-D3(BJ)": -1.66}]}]}